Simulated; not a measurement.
{"property": "local vibrational modes of a defect", "host": "polar orthorhombic HfO₂", "formula": "HfO2", "defect": "N on a site of O paired with an interstitial H", "symbol": "N_O–H_i", "charge": "0", "space_group_of_the_host": "Pca2_1", "series": ["Local modes of an interstitial H paired with another defect, in polar orthorhombic HfO₂", "Local modes of N_O–H_i in polar orthorhombic HfO₂, by charge", "Local modes of N_O–H_i(0) across hosts"], "method": "Every value is calculated by DFT, and not measured, in the plane-wave PAW program VASP 6.6.1, and is in the meta-GGA r²SCAN unless it's under another method's name. The cell has 96 sites, on the lattice of r²SCAN in our DFT code, with one mean-value k-point, a cutoff of 500 eV and the PAW files H_GW, Hf_sv_GW, N_GW_new and O_GW_new. Each run began with a rough one in PBEsol. The form and spin that it starts from were the lowest at this charge in HSE06, in a search of many sites, shapes and spins in our DFT code, on an earlier build, in which this charge is stable for some Fermi levels. That leaves out states whose carrier spreads into the host's bands. Such a search misses a lower form in about 4% of cases. r²SCAN relaxed that start, and moved each light atom (H#2 and N#1) by ±0.02 Å along three axes. The other force constants began as the perfect supercell's in r²SCAN, with guessed springs for new bonds. Those that a local mode needs were then calculated, by further moves along it, until at least 95% of it lay along calculated moves. That analysis is by our own code. To compare methods, the screened hybrid HSE06 and the GGAs PBEsol and RPBE were each set to relax the defect in that cell, and to move it there along the highest of those modes, up to three (only the highest of a degenerate set), allowing for a small change in their shape. All keep that one lattice. Each method's own would change its values. A stretch's anharmonic levels solve Schrödinger's equation on r²SCAN's curve along that mode alone. That leaves out its coupling to bends, rotation and the neighbours' own motion, which matters most for H between two atoms or in a strong hydrogen bond. There is no dispersion term, spin–orbit coupling, temperature or zero-point expansion of the lattice.", "lab_check": "For modes of H, r²SCAN passed a check against 43 measured lines, mostly stretches, in Si, Ge, III–V and II–VI compounds and oxides. Taking the anharmonic fundamental where one is given, it was 3.3% off on average and 12% at worst, and its changes between defects in one host were 15% off, with the right sign in all 61 that were over 3%. Ten of those stretches have only a harmonic value, which was 5% too high on average. With the same anharmonic shifts, HSE06 was about 4% off (mostly too high), PBEsol 6% (mostly too low) and RPBE 3%. For modes of heavier atoms, r²SCAN passed a check against 45 measured lines in semiconductors, with none in an oxide. It found no mode for one. Its harmonic values of the rest were 2.0% off on average and 9% at worst, and its changes between defects in one host were 8% off, with the right sign in 269 of the 270 that were over 3%. HSE06 was about 2% off, and PBEsol and RPBE 3 to 4% too low. Over both H and heavier atoms, 45 isotope shifts were 4.6% off. Most of the measured lines were read in abstracts, reviews and tables, and no mode in a gap of the host's bands was among them.", "known_error": "In 95 defects in oxides, nitrides and other crystals with wide gaps, a cell of about twice this size changed local modes by 0.5% on average and 2.6% at most, but for one that relaxed otherwise. A 2×2×2 k-mesh changed those of about 120 defects by 0.2% on average and 3% at most. Harder PAW files at 950 eV changed 115 defects' modes by 0.5% on average and 7% at most. Moving every atom changed three defects' by at most 0.2%. A mode near a band's edge can count as local in one cell and not in another, and one can be missed if it's weakly localised, above all in a gap, or if it lies mostly on a displaced neighbour. Under 1,000 cm⁻¹ HSE06's values, which come from its forces, are now and then rough. ", "definitions": "A local mode here lies outside the perfect crystal's phonon bands (over 1% above their top, or in a gap and 2.5% clear of them), and has at least 30% of its kinetic energy on the light atoms and their neighbours. The defect's other atoms may have modes of their own, which are given apart, and only where they were calculated and lie over 2% above the bands. The point group is that of the atoms within about 3 Å of the defect, to 0.05 Å. Modes that it makes degenerate are given as one, at their mean, since the cell's shape and its k-points can split them, and can lower the point group too. Wavenumbers are harmonic unless they're called anharmonic, and are for each element's commonest isotope. Whether a mode shows in infrared absorption or Raman scattering isn't calculated. A light atom's force constants and own wavenumbers are with every other atom held, along its three principal axes, and aren't lines of a spectrum. Its quartiles are those of the wavenumbers among which its kinetic energy along that axis is shared once all atoms move. Inside the host's bands these are rough, since they rest mostly on the perfect crystal's force constants, and are no sharp lines. A small v is a vacancy.", "structure_in_r²SCAN": {"shape": "One N lies on a 3-fold site of O, with 1 H at 1.02 Å, 3 Hf at 2.10 to 2.22 Å and 2 O at 2.56 to 2.71 Å. One H lies between the sites, with 1 N at 1.02 Å, 3 O at 2.09 to 2.36 Å and 2 Hf at 2.40 to 2.43 Å. Those two atoms are 1.02 Å apart.", "point_group": "C1", "atoms_Å": {"N#1": "0.000 0.000 0.000", "H#2": "0.723 0.566 0.443", "Hf#3": "0.823 -1.821 0.640", "Hf#4": "-1.837 0.969 0.633", "Hf#5": "0.459 0.963 -1.942", "O#6": "-0.761 2.355 -0.645", "O#7": "1.870 1.928 -0.650"}, "largest_force_left_eV/Å": 0.004}, "electrons_in_r²SCAN": {"net_spin_μB": 0, "least_gap_within_one_spin_at_the_k_point_eV": 4.8, "energies_of_other_net_spins_above_it_unrelaxed_eV": {"2 μB": 4.91}}, "top_of_the_host's_phonon_bands_in_r²SCAN": "786 cm⁻¹, from the force constants of a perfect cell of 144 sites. Those lack the long-range field of the longest longitudinal optical waves, which may lie higher, or in a gap. Without that field a gap among the optical bands can also close, and a mode in it then isn't listed.", "local_modes": [{"r²SCAN_wavenumber_cm⁻¹": 3431, "degeneracy": 1, "lies": "336% above the host's phonon bands", "motion": "It mainly stretches N#1–H#2.", "shares_of_its_kinetic_energy": {"H#2": 0.94, "N#1": 0.06}, "moves_for_a_longest_of_1": {"N#1": "-0.05 -0.04 -0.03", "H#2": "0.71 0.56 0.43"}, "changes_of_bonds_with_those_moves": {"N#1–H#2": 1.07, "H#2–Hf#3": 0.49, "H#2–Hf#5": 0.4}, "isotopes_in_r²SCAN": [{"change": "D in place of H at H#2", "wavenumber_cm⁻¹": 2500, "shift_cm⁻¹": -931.4, "ratio_of_H's_to_D's": 1.373}, {"change": "¹⁵N in place of ¹⁴N at N#1", "wavenumber_cm⁻¹": 3424, "shift_cm⁻¹": -6.8}], "anharmonic_in_r²SCAN": {"fundamental_cm⁻¹": 3292, "change_from_the_harmonic_%": -4.1, "first_overtone_cm⁻¹": 6441, "fundamental_with_D_cm⁻¹": 2426, "ratio_of_H's_to_D's": 1.357, "change_in_N#1–H#2_in_Å_and_energy_in_eV": ["-0.260 2.593", "-0.130 0.462", "0.000 0.000", "0.130 0.264", "0.260 0.827", "0.390 1.476"]}, "by_method_cm⁻¹": {"r²SCAN": 3431, "HSE06": 3464, "PBEsol": 3288, "RPBE": 3373}, "methods'_range_as_%_of_their_mean": 5.2}, {"r²SCAN_wavenumber_cm⁻¹": 945, "degeneracy": 1, "lies": "20% above the host's phonon bands", "motion": "H#2 moves across its bond to N#1: a bend, or wag.", "shares_of_its_kinetic_energy": {"H#2": 0.87, "N#1": 0.1}, "moves_for_a_longest_of_1": {"N#1": "0.04 -0.08 0.03", "H#2": "-0.41 0.82 -0.40"}, "changes_of_bonds_with_those_moves": {"H#2–Hf#3": 0.87, "H#2–Hf#5": -0.57, "N#1–O#6": 0.11}, "isotopes_in_r²SCAN": [{"change": "D in place of H at H#2", "no_value": "It then mixes with other modes, or no longer counts as local."}, {"change": "¹⁵N in place of ¹⁴N at N#1", "wavenumber_cm⁻¹": 942, "shift_cm⁻¹": -3.0}], "by_method_cm⁻¹": {"r²SCAN": 945, "HSE06": 958, "PBEsol": 897, "RPBE": 929}, "methods'_range_as_%_of_their_mean": 6.6}, {"r²SCAN_wavenumber_cm⁻¹": 824, "degeneracy": 1, "lies": "5% above the host's phonon bands, but so near them that the longest longitudinal optical waves, which the cell lacks, may reach it", "motion": "H#2 moves across its bond to N#1: a bend, or wag.", "shares_of_its_kinetic_energy": {"H#2": 0.82, "N#1": 0.08}, "moves_for_a_longest_of_1": {"N#1": "0.06 -0.03 -0.05", "H#2": "-0.55 0.07 0.83"}, "changes_of_bonds_with_those_moves": {"H#2–Hf#5": 0.75}, "isotopes_in_r²SCAN": [{"change": "D in place of H at H#2", "no_value": "It then mixes with other modes, or no longer counts as local."}, {"change": "¹⁵N in place of ¹⁴N at N#1", "wavenumber_cm⁻¹": 822, "shift_cm⁻¹": -2.0}], "by_method_cm⁻¹": {"r²SCAN": 824, "HSE06": 838, "PBEsol": 791, "RPBE": 807}, "methods'_range_as_%_of_their_mean": 5.8}], "light_atoms_in_r²SCAN": [{"atom": "H#2", "neighbours_Å": {"N#1": 1.02, "Hf#3": 2.397, "Hf#5": 2.432}, "nearest_N_O_or_F_that_it_faces": "O#7, at 2.09 Å from it and 2.76 Å from N#1, with an angle of 122° at the H", "principal_axes": [{"axis": "-0.71 -0.56 -0.43", "force_constant_eV/Å²": 41.0, "own_wavenumber_cm⁻¹": 3328, "quartiles_cm⁻¹": [3430, 3430, 3430]}, {"axis": "0.40 -0.82 0.42", "force_constant_eV/Å²": 3.13, "own_wavenumber_cm⁻¹": 919, "quartiles_cm⁻¹": [950, 950, 950]}, {"axis": "-0.58 0.13 0.80", "force_constant_eV/Å²": 2.35, "own_wavenumber_cm⁻¹": 796, "quartiles_cm⁻¹": [820, 820, 820]}], "harmonic_zero_point_energy_saved_by_D_meV": 89}, {"atom": "N#1", "neighbours_Å": {"H#2": 1.02, "Hf#3": 2.098, "Hf#4": 2.171, "Hf#5": 2.215, "O#6": 2.558}, "principal_axes": [{"axis": "-0.76 -0.54 -0.37", "force_constant_eV/Å²": 44.4, "own_wavenumber_cm⁻¹": 929, "quartiles_cm⁻¹": [320, 390, 530]}, {"axis": "0.48 -0.84 0.23", "force_constant_eV/Å²": 25.5, "own_wavenumber_cm⁻¹": 704, "quartiles_cm⁻¹": [610, 730, 750]}, {"axis": "0.44 0.00 -0.90", "force_constant_eV/Å²": 14.0, "own_wavenumber_cm⁻¹": 521, "quartiles_cm⁻¹": [410, 510, 540]}]}], "bonds_by_method_Å": {"H#2···O#7": {"r²SCAN": 2.09, "HSE06": 2.092, "PBEsol": 2.065, "RPBE": 2.075}, "N#1–H#2": {"r²SCAN": 1.02, "HSE06": 1.019, "PBEsol": 1.035, "RPBE": 1.025}}, "host_crystal": {"primitive_cell_Å": ["0.0000 5.0301 0.0000", "0.0000 0.0000 5.0588", "5.2461 0.0000 0.0000"], "supercell_matrices": {"96 sites": [[0, 0, 2], [1, 2, 0], [-2, 0, 1]]}}, "run_times": ["r²SCAN relaxation, force constants and local modes, in VASP, in the small cell (97 atoms): 3,796 s on 32 vCPUs (AMD EPYC).", "HSE06 relaxation and displacements, in VASP, in the small cell (97 atoms): 5,773 s on 32 vCPUs (AMD EPYC).", "PBEsol relaxation and displacements, in VASP, in the small cell (97 atoms): 747 s on 16 vCPUs (AMD EPYC).", "RPBE relaxation and displacements, in VASP, in the small cell (97 atoms): 990 s on 16 vCPUs (AMD EPYC).", "r²SCAN single point at another spin, in VASP, in the small cell (97 atoms): 318 s on 32 vCPUs (AMD EPYC)."]}